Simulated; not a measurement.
{"film": "amorphous In–Ga oxide (In:Ga = 1:5)", "defect": "one H in an oxygen vacancy", "series": "Single H atoms in oxygen vacancies in amorphous In–Ga oxide (In:Ga = 1:5), from site to site", "method": "Plane-wave PAW DFT in our DFT code, at the one k-point (¼, ¼, ¼) and at the film's own fixed lattice. r²SCAN found the structures, with the middle of a smooth cutoff at 330 eV in the searches and then at 540 eV. HSE06, DD-PBE0 and HISS are single points at those structures, at 510 eV. DD-PBE0 has 1/ε∞ = 0.298 of exact exchange, by the film's calculated ε∞, and HISS is a double range-separated hybrid. An even number of electrons was relaxed without spin, and then tested for a lower magnetic state in r²SCAN, but in the hybrids only at saddles with a narrow gap. \"HSE06, relaxed\" is no single point, but has each structure converged again in HSE06. At each charge DFT relaxed starting structures about the site, and for a full shell that stayed there a learned potential proposed more. The lowest form at the site was taken, which needn't be the lowest in the cell. Where hops were searched, it then settled, step by step, into any lower minimum that it reaches with its electrons kept, either over less than 0.2 eV or, if that minimum is no hop away, by a way no higher than its lowest hop. Values are for the settled form unless they say otherwise. Only forms with the H on metal were searched, and a hydroxyl beside trapped electrons may lie lower. Further electrons count as the defect's if a metal within 4.2 Å of the H has a good share of them, so their trap may be a new bond beside it. Some starts at −1 moved metals or an O by 1 to 3 Å to make room for one, and how fast such a form arises is unknown. The learned potential followed up only the first round of those starts, and only where that gave a new or lower form. A hop moves an O or H by over 1.5 Å to another site, or changes what an H is bonded to. It keeps any trapped electrons at every minimum and saddle on its way, and in r²SCAN has a barrier back of at least 0.15 eV. Its barrier is r²SCAN's highest saddle over the start, with no zero-point energy or correction for images. Where it has several, those within 0.1 eV of that one were tested too, and some lower ones, as where its prefactor is large. Its rate adds the waiting time over any of them that lengthens the wait by a quarter or more in some method. An untested one may still be the slowest. A rate is along that one way, and counts no time in any minimum but the start. A hop's end may fall further. A single hop may be undone, so these aren't the activation energies of diffusion. Climbing-image nudged elastic bands (NEBs) ran towards the likeliest neighbouring minima. A saddle was sought at each hump, and any that converged was relaxed down both sides, until saddles, or NEBs with no hump, joined the two ends, or a few rounds had run. The lowest hops found are given, with each sort of end in turn. Rates are from harmonic transition-state theory with quantum modes and no thermal expansion, times Skodje and Truhlar's tunnelling factor for a parabolic barrier. A prefactor is one saddle's rate divided by exp(−barrier/kT), so it includes the zero-point energy, which the barrier leaves out. Every method's rate has r²SCAN's prefactor, in which any other mode within 15 cm⁻¹ of zero counts as 15. The modes are the whole cell's, at the lower cutoff. Structures and charges are r²SCAN's. In, Ga and Zn count as bonded to O within 2.65, 2.35 and 2.5 Å, and to H within 2.45, 2.2 and 2.25. A bond to O is broken or made if it passes that by 0.15 Å on both sides. Coordinates are in Å from the O, the vacant site, the H or the middle of two H.", "film's_making": "The film is modelled by 8 cubic, periodic and stoichiometric cells of 180 atoms, with no surface and no hydrogen of their own. A learned potential cooled each from a melt, at 10 K/ps from 1,900 to 700 K, at no pressure. r²SCAN relaxed the cells to zero pressure, though a cube keeps a shear stress of about 1 GPa, and aged them: it put a vacancy (neutral, and +2) or a proton at each O, or a hydride beside each metal atom, relaxed, undid that and relaxed again, and kept any form that was over 0.04 eV lower with no O–O or metal–metal bond. A wider search can still find lower ones. A sputtered or ALD film isn't made so, and its structure may differ.", "known_errors": "At 34 sites r²SCAN's search was repeated with twice the effort and another seed. Of their 50 lowest barriers, 37 stayed within 0.05 eV. The rest moved by a median of 24%, and three several-fold, mostly as the defect began in another form. At the full cutoff and with opposite finite differences, 12 hops' r²SCAN prefactors moved by 0.08 of a decade (root mean square; 20%), but the harmonic approximation itself wasn't tested. Converged again in cells eight times as large, in r²SCAN at the lower cutoff, 61 barriers moved by 0.10 eV (root mean square; 12% of their mean), and most where the defect rearranges the film widely. Nine more had saddles whose filled level lay over r²SCAN's conduction edge or within 0.3 eV of it, and at least four of those ionised. Even with their electrons kept at the defect, the nine fell by 25% on average (17% in HSE06 at those structures), and two by over 75%. At the same structures, 31 r²SCAN barriers differed in VASP by 0.05 eV (root mean square; 6%). Against the RPA at the same structures, 36 barriers of defects with H were on average 12% lower in r²SCAN, and 7 to 8% in HSE06 and DD-PBE0, while HISS's scattered by 12%. For 24 of bare vacancies, the root mean square difference was 5% in HSE06 and DD-PBE0, 10% in r²SCAN and 14% in HISS.", "lab_check": "We found no measured barrier or rate that is known to be this defect's, so these values are unchecked. Models of films' anneals and transistors' drift that were built on like calculations have missed their tests against measurements.", "cell": {"atoms": "In12 Ga60 O108", "side_Å": 12.97, "film's_density_g/cm³": 5.5}, "site": "cell 1, site 151 (Ga3), an O that was chosen at random, apart from its cell's others", "charges": [{"charge": "+1", "start": {"vacant_O_site_in_the_perfect_film": {"its_metals_(and_how_many_O_each_has)": "Ga at 1.90 Å (5 O), Ga at 1.91 Å (5 O), Ga at 1.97 Å (5 O)", "Bader_charge_e": -1.33, "electron's_potential_energy_over_the_mean_at_O_eV": 0.24}, "hydrogen_is": "H on metal", "hydrogen": [{"nearest_O_Å": 2.616, "its_metals": "Ga at 1.72 Å (4 O), Ga at 1.87 Å (4 O)", "Bader_charge_e": -0.5}]}, "search": "36 relaxations at neighbouring places, 21 NEBs and 26 saddles", "ionising": "It can give electrons to the conduction band, as it becomes a hydroxyl. In r²SCAN the lowest such way found has its top 1.34 eV over the start. That is only an upper bound, and has no rate, since the band lies well over its true edge at this k-point.", "hops": [{"hop": "H moves among the metals", "saddles_on_the_way": 3, "H_moves_Å": [3.55], "film's_change": {"furthest_move": "O by 1.33 Å", "move_over_0.5_Å": "2 O and 1 Ga", "bonds_broken": "1 Ga–O", "bonds_made": "1 In–O and 2 Ga–O"}, "saddle": {"its_unstable_mode_moves_most": "H", "hydrogen": [{"nearest_O_Å": 2.131, "its_metals": "Ga at 1.56 Å (4 O), Ga at 2.06 Å (4 O)", "Bader_charge_e": -0.39}], "atoms_within_3.5_Å_of_the_moving_H_xyz": "H 0.00 0.00 0.00; Ga -0.01 0.81 -1.33; Ga 1.03 -0.55 1.69; O 0.54 -1.97 0.60; O -0.62 2.25 -0.07; O 1.46 -0.48 -1.99; O 0.02 0.75 2.59; O -2.54 0.38 0.97; Ga -0.65 -2.73 -0.61; O 2.80 -0.53 1.07; O -1.07 0.10 -2.86; Ga -2.42 2.23 0.53; Ga -1.88 0.39 2.79; O 0.57 2.13 -2.62; In 2.99 -1.52 -0.79", "imaginary_wavenumber_cm⁻¹": 232}, "end": {"hydrogen_is": "H on metal", "hydrogen": [{"nearest_O_Å": 2.43, "its_metals": "Ga at 1.63 Å (4 O), Ga at 1.87 Å (4 O)", "Bader_charge_e": -0.45}]}, "end_over_the_start_eV": {"r²SCAN": 0.84, "HSE06": 0.84, "DD-PBE0": 0.84, "HISS": 0.89, "HSE06, relaxed": 0.84}, "barrier_eV": {"r²SCAN": 1.29, "HSE06": 1.29, "DD-PBE0": 1.29, "HISS": 1.35, "HSE06, relaxed": 1.28}, "barrier's_range_across_methods": {"eV": 0.06, "percent_of_their_mean": 5}, "zero-point_change_eV": 0.0, "rates": {"100 °C": {"prefactor_THz": 4.5, "log10_of_the_rate_per_second": {"r²SCAN": -4.8, "HSE06": -4.7, "DD-PBE0": -4.8, "HISS": -5.6, "HSE06, relaxed": -4.7}, "range_in_decades": 0.9, "H's_rate_over_D's": 1.1}, "250 °C": {"prefactor_THz": 5.3, "log10_of_the_rate_per_second": {"r²SCAN": 0.3, "HSE06": 0.3, "DD-PBE0": 0.3, "HISS": -0.3, "HSE06, relaxed": 0.4}, "range_in_decades": 0.6, "H's_rate_over_D's": 1.1}, "400 °C": {"prefactor_THz": 5.8, "log10_of_the_rate_per_second": {"r²SCAN": 3.1, "HSE06": 3.1, "DD-PBE0": 3.1, "HISS": 2.7, "HSE06, relaxed": 3.1}, "range_in_decades": 0.5, "H's_rate_over_D's": 1.1}}}, {"hop": "from H on metal to a hydroxyl", "saddles_on_the_way": 1, "H_moves_Å": [2.59], "film's_change": {"furthest_move": "Ga by 0.56 Å", "move_over_0.5_Å": "1 Ga", "bonds_broken": "3 Ga–O", "bonds_made": "1 Ga–O"}, "saddle": {"its_unstable_mode_moves_most": "H", "hydrogen": [{"nearest_O_Å": 1.318, "next_O_Å": 2.65, "between_those_O_Å": 3.72, "nearest_O's_metals": "Ga at 1.86 Å (4 O), Ga at 1.91 Å (5 O)", "its_metals": "Ga at 1.71 Å (4 O)", "Bader_charge_e": 0.11}], "atoms_within_3.5_Å_of_the_moving_H_xyz": "H 0.00 0.00 0.00; O -0.44 0.95 0.80; Ga 0.42 -1.01 -1.32; Ga 0.38 2.20 -0.30; Ga -2.34 0.74 0.76; O 0.18 -2.65 0.11; O 0.23 -0.93 2.68; O -2.45 -1.15 1.15; Ga 1.11 -2.23 1.62; O 0.95 0.34 -2.81; O -2.76 0.49 -1.11; O 2.13 1.99 -0.98; O 2.08 1.59 1.70; Ga 0.84 0.88 2.92; O -0.92 2.78 -1.49; O -0.75 -1.66 -2.91; O 1.77 -2.18 -2.01", "imaginary_wavenumber_cm⁻¹": 921}, "end": {"hydrogen_is": "a hydroxyl", "hydrogen": [{"nearest_O_Å": 0.973, "next_O_Å": 1.92, "between_those_O_Å": 2.86, "nearest_O's_metals": "Ga at 1.90 Å (4 O), Ga at 2.03 Å (6 O)", "Bader_charge_e": 0.6}], "trapped_electrons": {"of_the_highest_filled_level": "Ga with 3 O has 22% (and gains 0.76 e), Ga with 3 O has 16% (and gains 0.53 e)", "closest_of_those_metals": "Ga–Ga at 2.57 Å, against 3.33 in the perfect film"}}, "end_over_the_start_eV": {"r²SCAN": 0.59, "HSE06": 0.51, "DD-PBE0": 0.52, "HISS": 0.57, "HSE06, relaxed": 0.51}, "barrier_eV": {"r²SCAN": 1.47, "HSE06": 1.55, "DD-PBE0": 1.6, "HISS": 1.74, "HSE06, relaxed": 1.54}, "barrier's_range_across_methods": {"eV": 0.27, "percent_of_their_mean": 17}, "zero-point_change_eV": -0.09, "rates": {"100 °C": {"prefactor_THz": 470.0, "log10_of_the_rate_per_second": {"r²SCAN": -5.2, "HSE06": -6.2, "DD-PBE0": -7.0, "HISS": -8.8, "HSE06, relaxed": -6.2}, "range_in_decades": 3.6, "H's_rate_over_D's": 2.3}, "250 °C": {"prefactor_THz": 240.0, "log10_of_the_rate_per_second": {"r²SCAN": 0.2, "HSE06": -0.5, "DD-PBE0": -1.1, "HISS": -2.4, "HSE06, relaxed": -0.5}, "range_in_decades": 2.6, "H's_rate_over_D's": 1.8}, "400 °C": {"prefactor_THz": 180.0, "log10_of_the_rate_per_second": {"r²SCAN": 3.2, "HSE06": 2.7, "DD-PBE0": 2.3, "HISS": 1.2, "HSE06, relaxed": 2.7}, "range_in_decades": 2.0, "H's_rate_over_D's": 1.6}}}, {"hop": "from H on metal to a hydroxyl", "saddles_on_the_way": 1, "H_moves_Å": [2.24], "film's_change": {"furthest_move": "In by 0.96 Å", "move_over_0.5_Å": "1 In, 1 O and 2 Ga", "bonds_broken": "1 In–O and 1 Ga–O", "bonds_made": "1 In–O and 1 Ga–O"}, "saddle": {"its_unstable_mode_moves_most": "H", "hydrogen": [{"nearest_O_Å": 1.105, "next_O_Å": 3.06, "between_those_O_Å": 4.03, "nearest_O's_metals": "Ga at 1.99 Å (4 O), Ga at 2.06 Å (4 O), In at 2.21 Å (5 O)", "Bader_charge_e": 0.33}], "atoms_within_3.5_Å_of_the_moving_H_xyz": "H 0.00 0.00 0.00; O -0.15 -1.07 0.23; Ga 0.12 2.07 -0.41; Ga -2.04 -0.83 0.80; In 0.29 -1.99 -1.73; Ga 1.56 -1.96 0.97; O 1.75 2.11 -1.35; O -1.13 2.77 0.98; O 2.29 -2.08 -0.66; O -1.36 -0.87 -2.77; O 1.92 -0.94 2.43; O -3.00 -1.16 -0.76; O 2.62 1.70 1.17; O 1.26 -0.78 -3.05", "imaginary_wavenumber_cm⁻¹": 142}, "end": {"hydrogen_is": "a hydroxyl", "hydrogen": [{"nearest_O_Å": 0.995, "next_O_Å": 2.86, "between_those_O_Å": 2.88, "nearest_O's_metals": "Ga at 1.88 Å (4 O), In at 2.12 Å (5 O)", "Bader_charge_e": 0.52}], "trapped_electrons": {"of_the_highest_filled_level": "Ga with 3 O has 34% (and gains 1.03 e)"}}, "end_over_the_start_eV": {"r²SCAN": 1.17, "HSE06": 1.21, "DD-PBE0": 1.28, "HISS": 1.49, "HSE06, relaxed": 1.19}, "barrier_eV": {"r²SCAN": 1.57, "HSE06": 1.69, "DD-PBE0": 1.81, "HISS": 2.08, "HSE06, relaxed": 1.63}, "barrier's_range_across_methods": {"eV": 0.51, "percent_of_their_mean": 29}, "zero-point_change_eV": -0.1, "rates": {"100 °C": {"prefactor_THz": 1500.0, "log10_of_the_rate_per_second": {"r²SCAN": -6.0, "HSE06": -7.6, "DD-PBE0": -9.2, "HISS": -12.9, "HSE06, relaxed": -6.8}, "range_in_decades": 6.9, "H's_rate_over_D's": 1.2}, "250 °C": {"prefactor_THz": 1100.0, "log10_of_the_rate_per_second": {"r²SCAN": -0.1, "HSE06": -1.2, "DD-PBE0": -2.4, "HISS": -5.0, "HSE06, relaxed": -0.7}, "range_in_decades": 4.9, "H's_rate_over_D's": 1.1}, "400 °C": {"prefactor_THz": 910.0, "log10_of_the_rate_per_second": {"r²SCAN": 3.2, "HSE06": 2.3, "DD-PBE0": 1.4, "HISS": -0.6, "HSE06, relaxed": 2.8}, "range_in_decades": 3.8, "H's_rate_over_D's": 1.1}}}]}], "note_on_the_runs": "A run of rough relaxations has up to four, with the time of all and the steps of the longest.", "run_times": ["rough r²SCAN relaxations of a search, in our DFT code, 9 runs (180 atoms): 483 to 1,041 s each on 4 vCPUs (AMD EPYC, Intel Xeon).", "rough r²SCAN bands, with their saddles and descents, in our DFT code, 17 runs (180 atoms): 454 to 2,720 s each on 8 vCPUs (AMD EPYC, Intel Xeon).", "rough r²SCAN bands, with their saddles and descents, in our DFT code, 4 runs (180 atoms): 688 to 2,315 s each on 4 vCPUs (AMD EPYC, Intel Xeon).", "r²SCAN saddle search and single point, in our DFT code, 4 runs (180 atoms): 258 to 631 s each on 8 vCPUs (Intel Xeon).", "single points in HSE06, DD-PBE0, HISS, with the search for lower states, in our DFT code, 6 runs (180 atoms): 45 to 140 s each on one H100.", "HSE06 saddle search and single point, in our DFT code, 3 runs (180 atoms): 30 to 80 s each on one H100.", "r²SCAN relaxation and single point, in our DFT code, 3 runs (180 atoms): 183 to 340 s each on 8 vCPUs (AMD EPYC, Intel Xeon).", "HSE06 relaxation and single point, in our DFT code, 3 runs (180 atoms): 23 to 39 s each on one H100.", "the whole cell's rough r²SCAN force constants, by finite differences, in our DFT code, 4 runs (180 atoms): 195 to 220 s each on one H100."]}